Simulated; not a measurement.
{"formula": "HgAlCl4", "space_group": "P-1", "property": "effective masses", "method": {"name": "r²SCAN+rVV10 without spin–orbit coupling or phonons, as the bare bands' conductivity masses, averaged over each edge's carriers at 300 K", "program": "The DFT code and BoltzTraP2 26.3.1"}, "notes": ["A carrier's mass is the harmonic mean over directions.", "The distance to the next band is the least at one k-point, among the states within 0.1 eV of the edge.", "Coordinates of k are in the reciprocal axes of the conventional cell.", "The remaining notes are on the crystal's structure and ground state.", "In a crystal of molecules, the gap in r²SCAN+rVV10 was typically 35 to 45% narrower than by G₀W₀ in our tests."], "caution": "Some of these results are doubtful; see the notes after them.", "values": {"electron_mass_mₑ": 1.8, "electron_masses_by_direction_mₑ": {"at 3° from [111]": 0.84, "at 31° from [01−1]": 2.7, "at 17° from a": 7.4}, "electron_density_of_states_mass_mₑ": 2.0, "effective_density_of_conduction_states_at_300_K_per_cm3": 7.2e+19, "conduction_bottom_at": "zone-boundary point k = (0, 0, 0.5)", "distance_to_the_next_conduction_band_eV": 2.26, "hole_mass_mₑ": 4.8, "hole_masses_by_direction_mₑ": {"along a": 2.3, "at 19° from [111]": 7.7, "at 19° from [01−1]": 16}, "hole_density_of_states_mass_mₑ": 9.4, "effective_density_of_valence_states_at_300_K_per_cm3": 7.2e+20, "valence_top_at": "near k = (0.38, 0, 0.25)", "distance_to_the_next_valence_band_eV": 0.57}, "structure": {"cell": {"a": 6.329, "b": 6.375, "c": 9.142, "alpha": 97.66, "beta": 94.66, "gamma": 118.51}, "sites": [["Hg", "2i", 0.1409, 0.0487, 0.123], ["Al", "2i", 0.222, 0.566, 0.7509], ["Cl", "2i", 0.11, 0.4428, 0.3248], ["Cl", "2i", 0.1967, 0.2228, 0.6746], ["Cl", "2i", 0.3246, 0.6654, 0.9894], ["Cl", "2i", 0.4781, 0.1489, 0.3358]], "relaxed_in": "r²SCAN+rVV10", "starting_structure": "a guess, made by putting other elements into another crystal's structure, and relaxing or resizing it with learned potentials"}, "ground_state": {"method": "r²SCAN+rVV10", "program": "dft", "energy_above_hull_meV_per_atom": 2, "magnetic_order": "none"}, "notes_on_the_results": {"on_the_method": {"known_error": "We have no test on crystals of molecules or on bands as narrow as its holes', whose masses depend strongly on the functional, and whose real carriers often hop as small polarons."}}, "run_times": {"this_property": ["r²SCAN+rVV10 single point with band energies, 5 runs (12 atoms, 40 k-points): from 8 s (bands at 306 k-points) to 15 s (bands at 320 k-points) on 16 vCPUs, summing to 58 s.", "r²SCAN+rVV10 single point with band energies (12 atoms, 40 k-points, bands at 1 k-point): 15 s on 4 vCPUs (Intel Xeon).", "BoltzTraP2, band interpolation and Boltzmann transport (12 atoms, 2 bands, 632 irreducible k-points): 12 s on 4 vCPUs (AMD EPYC).", "Together these used 17 vCPU-minutes."]}}